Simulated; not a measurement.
{"series": "Adsorption of the compounds MCl4 on α-cristobalite SiO₂(101) with 4.9 Si–CH₃ per nm², beyond DFT", "what_changes": "the central atom M", "about": "These values are gathered from the members' own records, and the series may have further members that aren't given here. A pair of members is compared in the methods that have both. The methods disagree on it if two put it in opposite orders, each by more than any stated margin, and it's otherwise too close to tell if one is within that margin. Signs are counted likewise. A percentage is null where the mean size is within the margin. Agreement between methods doesn't show that they're right.", "quantities": [{"quantity": "adsorption energy, in eV", "methods_and_checks": ["Plane-wave PAW DFT, with one adsorbate in a periodic slab's cell. A learned potential proposed the poses, r²SCAN+rVV10 relaxed the best, and the other functionals took its lowest structure, which they relaxed again on metals and left as it was elsewhere, so another form may be lower in them. Each value is for the lowest structure found in which the adsorbate stays whole, counted from the clean slab and the free adsorbate, and is negative for binding. A member that reacted in every start, or in effect in its lowest structure, is missing. Reactions weren't searched for and no barrier was calculated, so a member with no remark on a lower product may be only metastable too. Members can also differ in their cell, as each one's coverage shows, and unlike surfaces in their slab's thickness and in how fully they're ended. The methods beyond DFT are single points on r²SCAN+rVV10's structures. The RPA takes the whole slab and PBEsol's orbitals, and rSE adds renormalised single excitations. A CCSD(T)-corrected value is RPA+rSE's on the slab, or failing that r²SCAN+rVV10's, plus CCSD(T)'s difference from it on a capped cluster."], "members": [{"member": "SiCl4", "note": "0.6 per nm²; no bond to the surface; in r²SCAN+rVV10 its class is unchecked against measurements; in CCSD(T) its class is unchecked against measurements", "CCSD(T)-corrected": -0.27, "RPA+rSE": -0.29, "RPA": -0.19, "r²SCAN+rVV10": -0.29, "rev-vdW-DF2": -0.25, "RPBE-D3": -0.31, "HSE06-D3": -0.37, "ωB97M-V": -0.35}, {"member": "HfCl4", "note": "0.6 per nm²; no bond to the surface; in r²SCAN+rVV10 its class is unchecked against measurements; in CCSD(T) its class is unchecked against measurements", "CCSD(T)-corrected": -0.31, "RPA+rSE": -0.32, "RPA": -0.24, "r²SCAN+rVV10": -0.32, "rev-vdW-DF2": -0.28, "RPBE-D3": -0.36, "HSE06-D3": -0.44, "ωB97M-V": -0.36}], "agreement": {"margin": 0.05, "all methods": {"on_each_member's_sign": {"agree": 2, "disagree": 0}, "on_each_pair's_order": {"agree": 0, "disagree": 0, "too_close_to_tell": 1}}, "RPA+rSE against CCSD(T)-corrected": {"on_each_member's_sign": {"agree": 2, "disagree": 0}, "on_each_pair's_order": {"agree": 0, "disagree": 0, "too_close_to_tell": 1}, "mean_difference": -0.015, "mean_absolute_difference_as_percent_of_the_mean_size": 5.2, "mean_absolute_difference_in_changes_between_members_as_percent_of_their_mean_size": null}, "RPA against CCSD(T)-corrected": {"on_each_member's_sign": {"agree": 2, "disagree": 0}, "on_each_pair's_order": {"agree": 0, "disagree": 0, "too_close_to_tell": 1}, "mean_difference": 0.075, "mean_absolute_difference_as_percent_of_the_mean_size": 25.9, "mean_absolute_difference_in_changes_between_members_as_percent_of_their_mean_size": null}, "r²SCAN+rVV10 against CCSD(T)-corrected": {"on_each_member's_sign": {"agree": 2, "disagree": 0}, "on_each_pair's_order": {"agree": 0, "disagree": 0, "too_close_to_tell": 1}, "mean_difference": -0.015, "mean_absolute_difference_as_percent_of_the_mean_size": 5.2, "mean_absolute_difference_in_changes_between_members_as_percent_of_their_mean_size": null}, "rev-vdW-DF2 against CCSD(T)-corrected": {"on_each_member's_sign": {"agree": 2, "disagree": 0}, "on_each_pair's_order": {"agree": 0, "disagree": 0, "too_close_to_tell": 1}, "mean_difference": 0.025, "mean_absolute_difference_as_percent_of_the_mean_size": 8.6, "mean_absolute_difference_in_changes_between_members_as_percent_of_their_mean_size": null}, "RPBE-D3 against CCSD(T)-corrected": {"on_each_member's_sign": {"agree": 2, "disagree": 0}, "on_each_pair's_order": {"agree": 0, "disagree": 0, "too_close_to_tell": 1}, "mean_difference": -0.045, "mean_absolute_difference_as_percent_of_the_mean_size": 15.5, "mean_absolute_difference_in_changes_between_members_as_percent_of_their_mean_size": null}, "HSE06-D3 against CCSD(T)-corrected": {"on_each_member's_sign": {"agree": 2, "disagree": 0}, "on_each_pair's_order": {"agree": 0, "disagree": 0, "too_close_to_tell": 1}, "mean_difference": -0.115, "mean_absolute_difference_as_percent_of_the_mean_size": 39.7, "mean_absolute_difference_in_changes_between_members_as_percent_of_their_mean_size": null}, "ωB97M-V against CCSD(T)-corrected": {"on_each_member's_sign": {"agree": 2, "disagree": 0}, "on_each_pair's_order": {"agree": 0, "disagree": 0, "too_close_to_tell": 1}, "mean_difference": -0.065, "mean_absolute_difference_as_percent_of_the_mean_size": 22.4, "mean_absolute_difference_in_changes_between_members_as_percent_of_their_mean_size": null}}}]}